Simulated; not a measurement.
{"title": "Electromigration through the bulk of Ni2Al3: activation energies and diffusion coefficients", "crystal": {"formula": "Ni2Al3", "structure": "D513", "space group": "P-3m1 (164)", "r²SCAN conventional cell's edges in Å, and its angles": [4.006, 4.006, 4.866, 90.0, 90.0, 120.0]}, "method": "Plane-wave PAW DFT in our DFT code, in a periodic cell of 135 sites, at the perfect crystal's lattice at 0 K, with no spin–orbit coupling or zero-point energy. The learned potential PET-MAD proposed the starting structures, and gives none of the values. Structures and vibrations are r²SCAN's, without spin, with 0.25 eV of Gaussian smearing and k-points about 0.26 Å⁻¹ apart. Energies are single points on an interpolated mesh that is three times as fine, extrapolated from 0.15 eV of smearing to none, each with a search for lower electronic and magnetic states at 0.30 Å⁻¹. PBEsol and RPBE take those structures, scaled to their own volumes of the crystal. The smooth cutoff's middle is 480 eV in r²SCAN and 360 eV in the others. Each energy is corrected to zero pressure, by r²SCAN's stress and bulk modulus. Saddles are from climbing-image elastic bands, and each carrier counts only the lowest routes that were found.", "lab_check": "This method missed its lab check. The main method differed from the measured values of 12 energies of vacancies' formation and migration by 12% on average; 5 elements' activation energies of self-diffusion by 3% on average; 5 elements' diffusion coefficients at high temperatures by a factor of 6.9 on average (all too low); 7 tracers' activation energies in compounds by 27% on average (5 too high); and 4 tracers' diffusion coefficients in compounds by a factor of 110 on average (all too low). Those are in Al, Co, Cu, Mo, MoSi2, Ni2Si, Ni3Al, NiAl, TiAl and W, and we found no firm value for Ru, Rh or Ir. Only the compounds' tracers were outside our limits. Compounds were taken as exactly stoichiometric, though a slight excess of one element can move their energies by more than these misses.", "our_tests": "In r²SCAN, in five or six crystals of high symmetry, cells of over twice the size moved 24 single defects' formation energies by 2% on average (0.13 eV at most), and 10 vacancies' barriers by 2% (0.08 eV). One of those cells' 9 searches for an interstitial missed its lowest form, by 0.2 eV. Denser k-points moved such energies by under 1% on average, and prefactors by up to threefold. A second search, on another potential, repeated 20 of 20 defects' barriers, and VASP's single points differed on 13 by under 1% on average (0.04 eV at most). A search can still miss a lower form or route. ", "about": "A current moves atoms by biasing their diffusion, and this gives that diffusion through the bulk, from the listed carriers alone. Their walks' count of parallel paths can be threefold off. A narrow line's surfaces and boundaries are usually faster. An activation energy is the slope of an Arrhenius plot at 300 °C, and includes the carrier's formation. An element's D is its drift speed under a unit force on its atoms, times kT. It counts only net transport. Cycles that swap like atoms add nothing to it, so a tracer can diffuse many times faster, with a lower activation energy. The faster element's drift first changes the composition, while a void needs whole formula units to leave, whose D is that with the composition kept. The divacancy has one vacancy of each element, and an antisite's vacancy is on the sites that the antisite has joined. Defects are dilute and in equilibrium, which a real film may be far from at 400 °C or less. All methods take their entropies from r²SCAN's classical harmonic vibrations, with any under 1.0 THz raised to that, and with an even thermal expansion to first order. Electrons' and spins' entropies are left out. A compound's formation energies are effective ones: the slope of the Arrhenius plot of a defect's number at 300 °C, at a fixed composition, which is about zero for the defect that holds an excess. An excess of either element is held in solution, though a real crystal may shed it as another phase. The temperatures stand for a working chip, an accelerated test and the hottest step in making its wiring, at zero pressure. The current's force isn't calculated here.", "carriers that rest as other defects, in r²SCAN": {"Ni antisite with a vacancy": "Ni vacancy and 2 × Ni on Al's site"}, "by composition": {"stoichiometric": {"in the basal plane": {"each carrier's activation energy at its limiting saddle, eV": {"Al vacancy": {"r²SCAN": 3.74, "PBEsol": 3.53, "RPBE": 3.21}, "Ni vacancy": {"r²SCAN": 3.41, "PBEsol": 3.12, "RPBE": 2.92}, "Al antisite with a vacancy": {"r²SCAN": 3.58, "PBEsol": 3.21, "RPBE": 3.05}, "Ni antisite with a vacancy": {"r²SCAN": 6.7, "PBEsol": 6.51, "RPBE": 5.84}, "divacancy": {"r²SCAN": 4.74, "PBEsol": 4.5, "RPBE": 4.1}, "Ni interstitial": {"r²SCAN": 3.23, "PBEsol": 3.01, "RPBE": 2.82}}, "Al": {"set mainly, in r²SCAN at 300 °C, by the": "Al antisite with a vacancy", "activation energy, eV": {"r²SCAN": 3.63, "PBEsol": 3.21, "RPBE": 3.09, "spread": "0.54 eV, or 16% of their mean size"}, "r²SCAN prefactor, cm²/s": 0.07, "r²SCAN activation volume, in atoms' volumes": 0.52, "log10 of D, in cm²/s": {"100 °C": {"r²SCAN": -50.1, "PBEsol": -45.1, "RPBE": -42.9, "spread": 7.2}, "300 °C": {"r²SCAN": -33.1, "PBEsol": -29.9, "RPBE": -28.4, "spread": 4.7}, "400 °C": {"r²SCAN": -28.3, "PBEsol": -25.7, "RPBE": -24.3, "spread": 4.0}}}, "Ni": {"set mainly, in r²SCAN at 300 °C, by the": "Ni interstitial", "activation energy, eV": {"r²SCAN": 3.25, "PBEsol": 3.03, "RPBE": 2.84, "spread": "0.41 eV, or 13% of their mean size"}, "r²SCAN prefactor, cm²/s": 0.5, "r²SCAN activation volume, in atoms' volumes": -0.02, "log10 of D, in cm²/s": {"100 °C": {"r²SCAN": -44.1, "PBEsol": -41.1, "RPBE": -38.5, "spread": 5.6}, "300 °C": {"r²SCAN": -28.9, "PBEsol": -26.8, "RPBE": -25.2, "spread": 3.7}, "400 °C": {"r²SCAN": -24.6, "PBEsol": -22.8, "RPBE": -21.5, "spread": 3.1}}}, "whole formula units": {"set mainly, in r²SCAN at 300 °C, by the": "Al antisite with a vacancy", "activation energy, eV": {"r²SCAN": 3.63, "PBEsol": 3.21, "RPBE": 3.09, "spread": "0.54 eV, or 16% of their mean size"}, "r²SCAN prefactor, cm²/s": 0.1, "r²SCAN activation volume, in atoms' volumes": 0.52, "log10 of D, in cm²/s": {"100 °C": {"r²SCAN": -49.9, "PBEsol": -44.9, "RPBE": -42.7, "spread": 7.2}, "300 °C": {"r²SCAN": -32.8, "PBEsol": -29.7, "RPBE": -28.2, "spread": 4.6}, "400 °C": {"r²SCAN": -28.1, "PBEsol": -25.5, "RPBE": -24.1, "spread": 4.0}}}}, "along c": {"each carrier's activation energy at its limiting saddle, eV": {"Al vacancy": {"r²SCAN": 4.06, "PBEsol": 3.89, "RPBE": 3.5}, "Ni vacancy": {"r²SCAN": 3.54, "PBEsol": 3.34, "RPBE": 3.1}, "Al antisite with a vacancy": {"r²SCAN": 3.92, "PBEsol": 3.68, "RPBE": 3.43}, "Ni antisite with a vacancy": {"r²SCAN": 6.8, "PBEsol": 6.63, "RPBE": 5.94}, "divacancy": {"r²SCAN": 4.8, "PBEsol": 4.54, "RPBE": 4.12}, "Ni interstitial": {"r²SCAN": 5.11, "PBEsol": 4.73, "RPBE": 4.45}}, "Al": {"set mainly, in r²SCAN at 300 °C, by the": "Al antisite with a vacancy", "activation energy, eV": {"r²SCAN": 3.94, "PBEsol": 3.69, "RPBE": 3.46, "spread": "0.48 eV, or 13% of their mean size"}, "r²SCAN prefactor, cm²/s": 0.3, "r²SCAN activation volume, in atoms' volumes": 0.64, "log10 of D, in cm²/s": {"100 °C": {"r²SCAN": -53.8, "PBEsol": -50.2, "RPBE": -46.9, "spread": 6.9}, "300 °C": {"r²SCAN": -35.3, "PBEsol": -32.8, "RPBE": -30.6, "spread": 4.7}, "400 °C": {"r²SCAN": -30.1, "PBEsol": -28.0, "RPBE": -26.1, "spread": 4.0}}}, "Ni": {"set mainly, in r²SCAN at 300 °C, by the": "Ni vacancy", "activation energy, eV": {"r²SCAN": 3.53, "PBEsol": 3.33, "RPBE": 3.09, "spread": "0.43 eV, or 13% of their mean size"}, "r²SCAN prefactor, cm²/s": 0.3, "r²SCAN activation volume, in atoms' volumes": 0.85, "log10 of D, in cm²/s": {"100 °C": {"r²SCAN": -48.2, "PBEsol": -45.5, "RPBE": -42.3, "spread": 5.9}, "300 °C": {"r²SCAN": -31.6, "PBEsol": -29.8, "RPBE": -27.7, "spread": 3.9}, "400 °C": {"r²SCAN": -27.0, "PBEsol": -25.4, "RPBE": -23.6, "spread": 3.4}}}, "whole formula units": {"set mainly, in r²SCAN at 300 °C, by the": "Al antisite with a vacancy", "activation energy, eV": {"r²SCAN": 3.94, "PBEsol": 3.69, "RPBE": 3.46, "spread": "0.48 eV, or 13% of their mean size"}, "r²SCAN prefactor, cm²/s": 0.4, "r²SCAN activation volume, in atoms' volumes": 0.64, "log10 of D, in cm²/s": {"100 °C": {"r²SCAN": -53.6, "PBEsol": -50.0, "RPBE": -46.7, "spread": 6.9}, "300 °C": {"r²SCAN": -35.0, "PBEsol": -32.6, "RPBE": -30.4, "spread": 4.6}, "400 °C": {"r²SCAN": -29.9, "PBEsol": -27.8, "RPBE": -25.9, "spread": 4.0}}}}}, "0.2 at.% more Al": {"in the basal plane": {"each carrier's activation energy at its limiting saddle, eV": {"Al vacancy": {"r²SCAN": 3.96, "PBEsol": 3.74, "RPBE": 3.42}, "Ni vacancy": {"r²SCAN": 3.07, "PBEsol": 2.8, "RPBE": 2.61}, "Al antisite with a vacancy": {"r²SCAN": 2.68, "PBEsol": 2.36, "RPBE": 2.23}, "Ni antisite with a vacancy": {"r²SCAN": 7.49, "PBEsol": 7.25, "RPBE": 6.56}, "divacancy": {"r²SCAN": 4.63, "PBEsol": 4.39, "RPBE": 3.99}, "Ni interstitial": {"r²SCAN": 3.57, "PBEsol": 3.33, "RPBE": 3.13}}, "Al": {"set mainly, in r²SCAN at 300 °C, by the": "Al antisite with a vacancy", "activation energy, eV": {"r²SCAN": 2.68, "PBEsol": 2.36, "RPBE": 2.23, "spread": "0.45 eV, or 19% of their mean size"}, "r²SCAN prefactor, cm²/s": 4e-06, "r²SCAN activation volume, in atoms' volumes": 0.55, "log10 of D, in cm²/s": {"100 °C": {"r²SCAN": -41.7, "PBEsol": -37.5, "RPBE": -35.6, "spread": 6.1}, "300 °C": {"r²SCAN": -29.0, "PBEsol": -26.3, "RPBE": -25.1, "spread": 3.9}, "400 °C": {"r²SCAN": -25.5, "PBEsol": -23.2, "RPBE": -22.1, "spread": 3.4}}}, "Ni": {"set mainly, in r²SCAN at 300 °C, by the": "Al antisite with a vacancy", "activation energy, eV": {"r²SCAN": 2.7, "PBEsol": 2.37, "RPBE": 2.25, "spread": "0.45 eV, or 18% of their mean size"}, "r²SCAN prefactor, cm²/s": 3e-05, "r²SCAN activation volume, in atoms' volumes": 0.55, "log10 of D, in cm²/s": {"100 °C": {"r²SCAN": -40.9, "PBEsol": -36.7, "RPBE": -34.8, "spread": 6.1}, "300 °C": {"r²SCAN": -28.2, "PBEsol": -25.5, "RPBE": -24.3, "spread": 3.9}, "400 °C": {"r²SCAN": -24.7, "PBEsol": -22.4, "RPBE": -21.3, "spread": 3.4}}}, "whole formula units": {"set mainly, in r²SCAN at 300 °C, by the": "Ni vacancy", "activation energy, eV": {"r²SCAN": 3.16, "PBEsol": 2.89, "RPBE": 2.69, "spread": "0.47 eV, or 16% of their mean size"}, "r²SCAN prefactor, cm²/s": 0.002, "r²SCAN activation volume, in atoms' volumes": 0.58, "log10 of D, in cm²/s": {"100 °C": {"r²SCAN": -45.1, "PBEsol": -41.5, "RPBE": -38.9, "spread": 6.2}, "300 °C": {"r²SCAN": -30.5, "PBEsol": -28.2, "RPBE": -26.5, "spread": 4.0}, "400 °C": {"r²SCAN": -26.3, "PBEsol": -24.3, "RPBE": -22.9, "spread": 3.4}}}}, "along c": {"each carrier's activation energy at its limiting saddle, eV": {"Al vacancy": {"r²SCAN": 4.28, "PBEsol": 4.1, "RPBE": 3.7}, "Ni vacancy": {"r²SCAN": 3.2, "PBEsol": 3.02, "RPBE": 2.79}, "Al antisite with a vacancy": {"r²SCAN": 3.02, "PBEsol": 2.83, "RPBE": 2.61}, "Ni antisite with a vacancy": {"r²SCAN": 7.59, "PBEsol": 7.37, "RPBE": 6.66}, "divacancy": {"r²SCAN": 4.68, "PBEsol": 4.44, "RPBE": 4.01}, "Ni interstitial": {"r²SCAN": 5.45, "PBEsol": 5.05, "RPBE": 4.76}}, "Al": {"set mainly, in r²SCAN at 300 °C, by the": "Al antisite with a vacancy", "activation energy, eV": {"r²SCAN": 3.01, "PBEsol": 2.84, "RPBE": 2.61, "spread": "0.40 eV, or 14% of their mean size"}, "r²SCAN prefactor, cm²/s": 2e-05, "r²SCAN activation volume, in atoms' volumes": 0.79, "log10 of D, in cm²/s": {"100 °C": {"r²SCAN": -45.4, "PBEsol": -42.6, "RPBE": -39.8, "spread": 5.6}, "300 °C": {"r²SCAN": -31.2, "PBEsol": -29.1, "RPBE": -27.4, "spread": 3.8}, "400 °C": {"r²SCAN": -27.2, "PBEsol": -25.5, "RPBE": -24.0, "spread": 3.2}}}, "Ni": {"set mainly, in r²SCAN at 300 °C, by the": "Ni vacancy", "activation energy, eV": {"r²SCAN": 3.14, "PBEsol": 2.92, "RPBE": 2.72, "spread": "0.41 eV, or 14% of their mean size"}, "r²SCAN prefactor, cm²/s": 0.005, "r²SCAN activation volume, in atoms' volumes": 0.91, "log10 of D, in cm²/s": {"100 °C": {"r²SCAN": -44.5, "PBEsol": -41.8, "RPBE": -38.9, "spread": 5.6}, "300 °C": {"r²SCAN": -29.9, "PBEsol": -28.1, "RPBE": -26.2, "spread": 3.7}, "400 °C": {"r²SCAN": -25.7, "PBEsol": -24.3, "RPBE": -22.6, "spread": 3.1}}}, "whole formula units": {"set mainly, in r²SCAN at 300 °C, by the": "Al antisite with a vacancy", "shares in that control, as d ln D / d ln(the carrier's rate)": {"Ni vacancy": 0.43, "Al antisite with a vacancy": 0.57}, "activation energy, eV": {"r²SCAN": 3.09, "PBEsol": 2.96, "RPBE": 2.7, "spread": "0.39 eV, or 13% of their mean size"}, "r²SCAN prefactor, cm²/s": 9e-05, "r²SCAN activation volume, in atoms' volumes": 0.86, "log10 of D, in cm²/s": {"100 °C": {"r²SCAN": -45.9, "PBEsol": -43.5, "RPBE": -40.4, "spread": 5.5}, "300 °C": {"r²SCAN": -31.2, "PBEsol": -29.4, "RPBE": -27.5, "spread": 3.7}, "400 °C": {"r²SCAN": -27.2, "PBEsol": -25.6, "RPBE": -24.0, "spread": 3.2}}}}}, "0.2 at.% more Ni": {"in the basal plane": {"each carrier's activation energy at its limiting saddle, eV": {"Al vacancy": {"r²SCAN": 3.36, "PBEsol": 3.18, "RPBE": 2.86}, "Ni vacancy": {"r²SCAN": 3.97, "PBEsol": 3.64, "RPBE": 3.44}, "Al antisite with a vacancy": {"r²SCAN": 5.1, "PBEsol": 4.61, "RPBE": 4.45}, "Ni antisite with a vacancy": {"r²SCAN": 5.38, "PBEsol": 5.28, "RPBE": 4.63}, "divacancy": {"r²SCAN": 4.93, "PBEsol": 4.67, "RPBE": 4.27}, "Ni interstitial": {"r²SCAN": 2.67, "PBEsol": 2.48, "RPBE": 2.3}}, "Al": {"set mainly, in r²SCAN at 300 °C, by the": "Al vacancy", "activation energy, eV": {"r²SCAN": 3.36, "PBEsol": 3.18, "RPBE": 2.86, "spread": "0.49 eV, or 16% of their mean size"}, "r²SCAN prefactor, cm²/s": 0.004, "r²SCAN activation volume, in atoms' volumes": 1.39, "log10 of D, in cm²/s": {"100 °C": {"r²SCAN": -47.8, "PBEsol": -45.3, "RPBE": -41.1, "spread": 6.7}, "300 °C": {"r²SCAN": -31.9, "PBEsol": -30.4, "RPBE": -27.6, "spread": 4.3}, "400 °C": {"r²SCAN": -27.5, "PBEsol": -26.2, "RPBE": -23.8, "spread": 3.7}}}, "Ni": {"set mainly, in r²SCAN at 300 °C, by the": "Ni interstitial", "activation energy, eV": {"r²SCAN": 2.68, "PBEsol": 2.5, "RPBE": 2.32, "spread": "0.36 eV, or 15% of their mean size"}, "r²SCAN prefactor, cm²/s": 0.002, "r²SCAN activation volume, in atoms' volumes": 0.34, "log10 of D, in cm²/s": {"100 °C": {"r²SCAN": -39.0, "PBEsol": -36.5, "RPBE": -34.0, "spread": 5.0}, "300 °C": {"r²SCAN": -26.4, "PBEsol": -24.7, "RPBE": -23.1, "spread": 3.3}, "400 °C": {"r²SCAN": -22.9, "PBEsol": -21.4, "RPBE": -20.0, "spread": 2.9}}}, "whole formula units": {"set mainly, in r²SCAN at 300 °C, by the": "Al vacancy", "activation energy, eV": {"r²SCAN": 3.36, "PBEsol": 3.18, "RPBE": 2.86, "spread": "0.49 eV, or 16% of their mean size"}, "r²SCAN prefactor, cm²/s": 0.007, "r²SCAN activation volume, in atoms' volumes": 1.39, "log10 of D, in cm²/s": {"100 °C": {"r²SCAN": -47.5, "PBEsol": -45.1, "RPBE": -40.9, "spread": 6.6}, "300 °C": {"r²SCAN": -31.7, "PBEsol": -30.1, "RPBE": -27.4, "spread": 4.3}, "400 °C": {"r²SCAN": -27.3, "PBEsol": -26.0, "RPBE": -23.6, "spread": 3.7}}}}, "along c": {"each carrier's activation energy at its limiting saddle, eV": {"Al vacancy": {"r²SCAN": 3.68, "PBEsol": 3.54, "RPBE": 3.15}, "Ni vacancy": {"r²SCAN": 4.1, "PBEsol": 3.86, "RPBE": 3.62}, "Al antisite with a vacancy": {"r²SCAN": 5.43, "PBEsol": 5.08, "RPBE": 4.82}, "Ni antisite with a vacancy": {"r²SCAN": 5.48, "PBEsol": 5.4, "RPBE": 4.72}, "divacancy": {"r²SCAN": 4.99, "PBEsol": 4.72, "RPBE": 4.29}, "Ni interstitial": {"r²SCAN": 4.54, "PBEsol": 4.2, "RPBE": 3.93}}, "Al": {"set mainly, in r²SCAN at 300 °C, by the": "Al vacancy", "activation energy, eV": {"r²SCAN": 3.68, "PBEsol": 3.54, "RPBE": 3.15, "spread": "0.53 eV, or 15% of their mean size"}, "r²SCAN prefactor, cm²/s": 0.01, "r²SCAN activation volume, in atoms' volumes": 1.35, "log10 of D, in cm²/s": {"100 °C": {"r²SCAN": -51.6, "PBEsol": -49.7, "RPBE": -44.4, "spread": 7.2}, "300 °C": {"r²SCAN": -34.2, "PBEsol": -33.0, "RPBE": -29.6, "spread": 4.6}, "400 °C": {"r²SCAN": -29.4, "PBEsol": -28.4, "RPBE": -25.5, "spread": 3.9}}}, "Ni": {"set mainly, in r²SCAN at 300 °C, by the": "Ni vacancy", "activation energy, eV": {"r²SCAN": 4.1, "PBEsol": 3.86, "RPBE": 3.61, "spread": "0.48 eV, or 12% of their mean size"}, "r²SCAN prefactor, cm²/s": 90.0, "r²SCAN activation volume, in atoms' volumes": 0.5, "log10 of D, in cm²/s": {"100 °C": {"r²SCAN": -53.4, "PBEsol": -50.1, "RPBE": -46.8, "spread": 6.6}, "300 °C": {"r²SCAN": -34.1, "PBEsol": -31.9, "RPBE": -29.8, "spread": 4.3}, "400 °C": {"r²SCAN": -28.7, "PBEsol": -26.9, "RPBE": -25.1, "spread": 3.6}}}, "whole formula units": {"set mainly, in r²SCAN at 300 °C, by the": "Al vacancy", "activation energy, eV": {"r²SCAN": 3.81, "PBEsol": 3.55, "RPBE": 3.38, "spread": "0.42 eV, or 12% of their mean size"}, "r²SCAN prefactor, cm²/s": 0.2, "r²SCAN activation volume, in atoms' volumes": 1.09, "log10 of D, in cm²/s": {"100 °C": {"r²SCAN": -53.0, "PBEsol": -49.9, "RPBE": -46.4, "spread": 6.6}, "300 °C": {"r²SCAN": -34.2, "PBEsol": -32.8, "RPBE": -29.7, "spread": 4.5}, "400 °C": {"r²SCAN": -29.3, "PBEsol": -28.2, "RPBE": -25.4, "spread": 3.9}}}}}}, "for reference, copper, calculated alike": {"set mainly, in r²SCAN at 300 °C, by the": "Cu vacancy", "activation energy, eV": {"r²SCAN": 1.96, "PBEsol": 2.07, "RPBE": 1.68, "spread": "0.39 eV, or 20% of their mean size"}, "r²SCAN prefactor, cm²/s": 0.05, "r²SCAN activation volume, in atoms' volumes": 0.83, "log10 of D, in cm²/s": {"100 °C": {"r²SCAN": -27.8, "PBEsol": -29.3, "RPBE": -24.1, "spread": 5.2}, "300 °C": {"r²SCAN": -18.6, "PBEsol": -19.5, "RPBE": -16.1, "spread": 3.4}, "400 °C": {"r²SCAN": -16.0, "PBEsol": -16.8, "RPBE": -13.9, "spread": 2.9}}}, "doubts": ["Some of these results are doubtful; see the notes after them."], "notes_on_the_results": {"doubts": ["It leaves out the Al interstitial, which could be faster.", "For the Al antisite with a vacancy: The potential's search left paths untried or unsettled that might be lower.", "For the Ni antisite with a vacancy: The potential's search left paths untried or unsettled that might be lower.", "For the divacancy: The potential's search left paths untried or unsettled that might be lower."]}}